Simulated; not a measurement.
{"formula": "Zr5NbMn6", "space_group": "Immm", "property": "magnetocrystalline anisotropy and orbital moments", "method": {"name": "r²SCAN with spin–orbit coupling, in the projected form, by second variation, summed by tetrahedra, without the spins' canting", "program": "dft", "known_error": "On 20 ferromagnetic metals in our tests, given their measured structures and orders, it had the measured easy direction for 16 and the anisotropy constant within a factor of two for 10, but another order can reverse its sign. r²SCAN has no unique form for spins that can tilt. On 60 random magnets with small cells, in the DFT code but with smearing, older PAW data and coarser k-meshes, the spin–orbit part in its multicollinear form, which we trust less, differed from the projected form's by a median of 21%, and had the other sign for 6."}, "notes": ["These values belong to the calculated collinear order, which may well not be the real one, and another order would have others.", "The anisotropy field is 2K/M, the magnetic hardness is √(K/μ₀M²), and the bound on the energy product is for a coercivity as large as that field.", "The anisotropy is for 0 K, and includes the dipolar energy. We haven't tested the orbital moments against measurements.", "An element's sites are numbered as they come in the structure.", "The remaining notes are on the crystal's structure and ground state.", "r²SCAN can give a metal moments that are too large, or that the real one lacks, and can choose the wrong order.", "r²SCAN's large moments on Mn made several metals' volumes over 5% too large in our tests."], "values": {"anisotropy_constant_MJ_per_m3": 0.37, "anisotropy_energy_meV_per_magnetic_atom": 0.084, "easy_axis": "b", "hard_axis": "a", "direction_is_clear_of_the_k_point_error": true, "anisotropy_field_T": 1.1, "magnetic_hardness_parameter": 0.84, "bound_on_the_energy_product_kJ_per_m3": 129, "spin_magnetisation_T": 0.8, "orbital_moments_μB": {"spins along b": {"Zr1": -0.027, "Zr2": -0.015, "Zr3": -0.027, "Nb": -0.019}, "spins along c": {"Zr1": -0.02, "Zr2": -0.015, "Zr3": -0.021, "Nb": -0.022}}}, "structure": {"cell": {"a": 4.634, "b": 6.955, "c": 13.78}, "sites": [["Zr", "2a", 0, 0, 0], ["Zr", "4i", 0, 0, 0.3109], ["Zr", "4j", 0.5, 0, 0.1565], ["Nb", "2d", 0.5, 0, 0.5], ["Mn", "4h", 0, 0.2113, 0.5], ["Mn", "8l", 0, 0.2836, 0.1524]], "relaxed_in": "r²SCAN", "starting_structure": "a guess, made by putting other elements into a known structure and scaling its cell"}, "ground_state": {"method": "r²SCAN", "program": "dft", "energy_above_hull_meV_per_atom": 108, "magnetic_order": "ferrimagnetic"}, "notes_on_the_results": {"notes": ["Spin–orbit coupling is added to the collinear state by second variation. In r²SCAN the spin moments within atomic spheres are Zr1 −0.58, Zr2 −0.48, Zr3 −0.64, Nb −1.05, Mn1 3.61, Mn2 3.45 μB. The magnetic atoms are taken to be those of Mn1 and Mn2.", "The easiest direction is b. Spins along c cost 0.084 meV per magnetic atom more, and along a, the hardest, 0.092. The barrier between the first two is K = 0.365 MJ/m³, to within about 0.013 from the k-points and how they are summed.", "In meV per magnetic atom, the energy along c less that along b is made of +0.090 from spin–orbit coupling in second variation with smearing, +0.001 from removing the smearing and −0.006 from the dipolar fields between the atoms (without a sample's shape). Half the change in each element's spin–orbit energy is Zr +0.078, Nb +0.005, Mn +0.005. That splits what two elements cause together equally between them, and would add up to the first part if second order were exact.", "Orbital moments are means over a site's atoms, projected on orthogonalised (Löwdin) atomic orbitals, in second variation, and positive where parallel to the atom's spin.", "The dipolar part is summed over the spin density of the run without spin–orbit coupling. It leaves out each atom's field on itself, taking an atom to be all the points that lie nearest to it. With touching spheres as the atoms, it would be −0.004 meV per magnetic atom, in place of −0.006.", "In its projected form, r²SCAN sees the spin density only along the direction that is being tested, so a tilt of the spins away from that direction has no exchange field. Symmetry lets the spins cant when they lie along some of these directions. The projected form leaves out the energy of that canting, which can exceed the whole anisotropy, and reverse its sign.", "The finest k-mesh has 1,944 points. The directions' energies are summed on it by tetrahedra, which have no smearing but converge more slowly with the k-mesh. The density, the spin and orbital moments and the elements' shares have a Gaussian smearing of 0.1 eV. The PAW data and the cutoff, of 528 eV, are the defaults of the DFT code."]}, "run_times": {"this_property": ["r²SCAN single point (12 atoms, 243 k-points, spin-polarised): 34 s on 8 vCPUs (Intel Xeon).", "NumPy and SciPy, dipolar sum over the spin density: 7 s on 8 vCPUs (Intel Xeon).", "r²SCAN single point with force-theorem magnetic anisotropy, continued from the converged state (12 atoms, 243 k-points, 1,944-point k-mesh for the non-self-consistent bands, spin-polarised): 6.4 min on 8 vCPUs (Intel Xeon).", "Together these used 57 vCPU-minutes."]}}